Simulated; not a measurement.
{"property": "segregation of a dopant, solute or vacancy to a planar fault", "host": "BAs", "host_structure": "zinc-blende", "fault": "coherent twin boundary on (1 1 1)", "guest": "As on a site of B, neutral", "series": ["Guests on sites of B at the coherent twin boundary on (1 1 1) in zinc-blende BAs"], "definition": "A segregation energy is that of the cell with the guest at a site, less that with it at the reference, 7.3 Å from the fault's middle. A negative one means that the fault binds the guest. The twin is a rotated one, which keeps the crystal's polarity. The record is for this charge alone, which needn't be the stable one.", "method": "r²SCAN in VASP 6.6.1, with plane waves and PAW, in a fixed periodic cell of 288 sites, in which the faults lie 17 Å apart and the guest 11.7 Å from its images. The learned potential PET-MAD, which knows no charge, relaxed 24 starts, with the guest or its neighbours pushed off each site. r²SCAN relaxed every atom, from each ideal site, and from six pushes of the guest or a neighbour, shaken and without symmetry. It took the PAW files B and As, and our own optimiser moved the atoms. Any Bader charges are critic2's, on VASP's grid, and any moments are within the PAW spheres. The plane waves had a cutoff of 400 eV, with Gaussian smearing of 0.01 eV, and energies are taken to zero width. The k-mesh was 2×2×1, shifted off Γ. Each final structure was run with and without spin, unless it had closed shells and a gap of over 0.4 eV, and the lower state kept. HSE06 and PBEsol repeated the main sites as single points on r²SCAN's structures, at 400 and 400 eV. The structures were scaled by 0.998 for PBEsol, which brings the pure host to that functional's own volume. HSE06 began from r²SCAN's spin, at the one k-point (¼, ¼, ¼) and with a coarser grid for the orbitals, and its energies add r²SCAN's change from those to its own mesh and grid. There is no spin–orbit coupling, and no vibration or temperature. Neighbours are listed out to 2.53 Å, or to 1.22 times the nearest one's distance if that is more. The clean fault's and the perfect crystal's values are from smaller cells, with their own meshes and cutoffs.", "known_errors": "No segregation energy has been checked against a measurement. Wider or longer cells moved ten guests' energies by 0.003 eV (3%) on average, and at most by 0.019. A search with about three times the starts, and harder shakes, changed one of 32 cases drawn at random by over 0.01 eV: an interstitial H, by 0.08. None of those guests had a lone pair. Any checks and tests that are quoted were made in another program, our DFT code, on like cells. On 33 cases in semiconductors, the two programs' segregation energies differed on average by 0.005 eV (2%) in r²SCAN and 0.004 (2%) in HSE06, and at most by 0.04 of 1.5 eV.", "segregation_energy_on_the_site_nearest_the_fault's_middle_eV": {"r2SCAN": 0.052, "HSE06": 0.076, "PBEsol": 0.051}, "agreement": "The methods agree on the sign. They span 0.025, or 42% of their mean size.", "lowest_site_near_the_fault": {"height_ang": 1.74, "segregation_energy_eV": {"r2SCAN": -0.261, "HSE06": -0.255, "PBEsol": -0.242}}, "sites": [{"height_ang": -1.05, "segregation_energy_eV": {"r2SCAN": 0.052, "HSE06": 0.076, "PBEsol": 0.051}, "r2SCAN": {"without_the_guest": {"stacking": "hexagonal", "neighbours_ang": "3 As at 2.073, 1 As at 2.094"}, "neighbours_ang": "1 As at 2.415, 2 As at 2.425, 1 As at 2.430", "move_off_the_site_ang": 0.03, "bader_charge_e": 0.0, "gap_on_a_mesh_that_misses_the_band_edges_eV": 0.36}}, {"height_ang": 1.74, "segregation_energy_eV": {"r2SCAN": -0.261, "HSE06": -0.255, "PBEsol": -0.242}, "r2SCAN": {"without_the_guest": {"stacking": "cubic", "neighbours_ang": "1 As at 2.069, 3 As at 2.074"}, "neighbours_ang": "1 As at 2.414, 1 As at 2.432, 2 As at 2.439", "move_off_the_site_ang": 0.05, "bader_charge_e": 0.0, "gap_on_a_mesh_that_misses_the_band_edges_eV": 0.59}}, {"height_ang": -3.81, "segregation_energy_eV": {"r2SCAN": 0.099}, "r2SCAN": {"without_the_guest": {"stacking": "cubic", "neighbours_ang": "4 As at 2.073"}, "neighbours_ang": "1 As at 2.399, 1 As at 2.423, 2 As at 2.431", "move_off_the_site_ang": 0.07, "bader_charge_e": 0.0, "gap_on_a_mesh_that_misses_the_band_edges_eV": 0.4}}, {"height_ang": 4.5, "segregation_energy_eV": {"r2SCAN": 0.04}, "r2SCAN": {"without_the_guest": {"stacking": "cubic", "neighbours_ang": "4 As at 2.072"}, "neighbours_ang": "3 As at 2.422, 1 As at 2.440", "move_off_the_site_ang": 0.02, "bader_charge_e": 0.0, "gap_on_a_mesh_that_misses_the_band_edges_eV": 0.43}}, {"height_ang": -6.57, "segregation_energy_eV": {"r2SCAN": -0.002}, "r2SCAN": {"without_the_guest": {"stacking": "cubic", "neighbours_ang": "4 As at 2.073"}, "neighbours_ang": "2 As at 2.422, 2 As at 2.428", "move_off_the_site_ang": 0.01, "bader_charge_e": 0.0, "gap_on_a_mesh_that_misses_the_band_edges_eV": 0.46}}, {"height_ang": 7.27, "role": "the reference", "stands_at_eV": 0.0, "r2SCAN": {"without_the_guest": {"stacking": "cubic", "neighbours_ang": "4 As at 2.073"}, "neighbours_ang": "1 As at 2.419, 2 As at 2.425, 1 As at 2.435", "move_off_the_site_ang": 0.01, "bader_charge_e": 0.0, "gap_on_a_mesh_that_misses_the_band_edges_eV": 0.46}}], "change_in_the_fault's_energy_for_each_percent_of_those_sites_mJ_per_m2": {"about": "It's an estimate for dilute guests spread at random, with no segregation. One part sums the energies on the 4 atomic planes of B nearest the fault, and is uncertain by about 0.3, from the reference alone. The other is from the fault's own stress, as each per cent changes the lattice by +0.221%, taken as alike along all axes.", "r2SCAN": 1.4, "its_parts": {"from_the_sites": -1.1, "from_the_lattice": 2.5}}, "relaxation_volume_at_the_reference_from_the_cell's_pressure_r2SCAN_ang3": 18.2, "clean_fault_r2SCAN": {"energy_mJ_per_m2": 15.7, "expansion_along_the_normal_ang": 0.021, "volume_for_each_site_ang3": 13.73}, "perfect_crystal_r2SCAN": {"space_group": "F-43m (216)", "unstrained_cell_to_which_the_indices_refer": {"a_ang": 4.787, "b_ang": 4.787, "c_ang": 4.787, "alpha": 90.0, "beta": 90.0, "gamma": 90.0}, "bulk_modulus_at_fixed_shape_and_sites_GPa": 142, "unstrained_gap_on_its_own_denser_mesh_eV": 1.4}, "structures_r2SCAN": {"about": "The atoms are those nearest the guest, in Å from it, with z along the fault's normal.", "cell_ang": [[10.154, -5.862, 0.0], [0.0, 11.725, 0.0], [0.0, 0.0, 33.204]], "at_a_height_of_-1.05_ang": ["As 0.000 0.000 0.000", "As 1.987 1.145 -0.756", "As 0.025 -2.300 -0.770", "As -1.980 1.171 -0.771", "As 0.022 0.012 2.430", "B -1.714 1.010 -2.792", "B 0.019 -1.991 -2.791", "B 1.743 1.005 -2.786", "B -3.440 0.015 0.032", "B -1.706 -2.988 0.032", "B -1.717 3.008 0.033", "B 1.748 -2.992 0.033", "B 1.748 2.999 0.035", "B 3.472 0.012 0.035", "B -1.709 1.007 2.861", "B 0.019 -1.985 2.861", "B 1.749 1.008 2.864"], "at_the_reference": ["As 0.000 0.000 0.000", "As 1.971 1.139 -0.820", "As -1.970 1.148 -0.824", "As 0.008 -2.280 -0.825", "As 0.005 0.005 2.435", "B -1.719 -2.981 -0.008", "B -3.441 0.003 -0.008", "B -1.725 -0.995 2.816", "B 1.731 -2.982 -0.008", "B -1.718 2.991 -0.008", "B 3.450 0.002 -0.008", "B 1.726 2.989 -0.007", "B 1.734 -0.995 2.815", "B 0.005 2.002 2.816", "B 0.006 -1.986 -2.840", "B -1.717 0.999 -2.840", "B 1.727 0.998 -2.839"]}, "run_times": ["r²SCAN relaxation of the perfect crystal, in VASP (2 atoms): 78 s on 16 vCPUs (AMD EPYC).", "r²SCAN relaxation of a fault, with single points of it and of the perfect crystal, in VASP (24 atoms): 210 s on 32 vCPUs (AMD EPYC).", "a search of a guest's sites and forms on the learned potential PET-MAD (288 atoms): 131 s on 16 vCPUs (Intel Xeon).", "r²SCAN runs of the wide cell without a guest, in VASP, 2 runs (288 atoms): 1,338 to 4,587 s each on 32 vCPUs (AMD EPYC, Intel Xeon).", "r²SCAN relaxation and single point of a guest at one site, in VASP, 42 runs (288 atoms): 3,502 to 8,525 s each on 32 vCPUs (AMD EPYC, Intel Xeon).", "HSE06 single points on r²SCAN's structures, in VASP, 3 runs (288 atoms): 4,083 to 8,388 s each on 32 vCPUs (AMD EPYC, Intel Xeon).", "PBEsol search for the perfect crystal's volume, in VASP (2 atoms): 12 s on 16 vCPUs (AMD EPYC).", "PBEsol single points on r²SCAN's structures, in VASP, 3 runs (288 atoms): 360 to 2,552 s each on 32 vCPUs (AMD EPYC, Intel Xeon)."]}